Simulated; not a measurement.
{"formula": "FrPd2O3", "space_group": "R-3m", "property": "Bader charges", "method": {"name": "r²SCAN, with Bader's analysis of the density", "program": "our DFT code", "known_error": "In our tests on over 100 crystals, our DFT code's and VASP's mean charges of an element differed by 0.01 e in the median, and by about 0.3 e at most, in perchlorates, where our DFT code's match a calculation with all the electrons."}, "notes": ["Sites are numbered by element in the order of the structure's list, and are given only where an element's atoms differ by 0.05 e or more.", "A Bader charge is not an oxidation state: in a salt it's usually smaller, and in an alloy it also counts how the atoms share the space.", "Our own script averages the atoms' charges, and gives any maximum of the density on a bond between two like atoms of a non-metal or metalloid to those atoms.", "The values leave out spin–orbit coupling.", "The remaining notes are on the crystal's structure and ground state.", "Nearly all the compounds of Fr from which the hull is built are copies of like elements' compounds, so a missing competing phase is likelier than usual.", "With spin–orbit coupling a gap in r²SCAN is usually too narrow, so it needn't be nearer the real one than the gap without."], "caution": "The crystal's structure or ground state is in some doubt; see the notes after the results.", "structure": {"cell": {"a": 6.242, "c": 20.628}, "sites": [["Fr", "6c", 0, 0, 0.1715], ["Pd", "3a", 0, 0, 0], ["Pd", "9e", 0.5, 0, 0], ["O", "18h", 0.1659, 0.8341, 0.7132]], "relaxed_in": "r²SCAN", "starting_structure": "a guess, made by putting other elements into another crystal's structure, with its cell estimated from like compounds, by learned potentials and a fit to DFT's volumes"}, "values": {"mean_charges_e": {"Fr": 0.89, "Pd": 0.97, "O": -0.94}, "charges_of_unlike_sites_e": {"Pd1": 1.39, "Pd2": 0.83}, "mean_basin_volumes_Å3": {"Fr": 36.5, "Pd": 17.7, "O": 12.4}}, "ground_state": {"method": "r²SCAN", "program": "our DFT code", "energy_above_hull_meV_per_atom": 0, "magnetic_order": "none"}, "notes_on_the_results": {"notes": ["The basins leave out 6% of the cell, where the density is under 0.001 electrons per bohr³.", "The remaining notes are on the crystal's structure and ground state.", "In our tests on compounds of Rh, Ir, Pd, Pt or Au with oxygen or a halogen, so narrow a gap in r²SCAN was typically 45 to 65% narrower than HSE06's, which may itself be too wide."]}, "run_times": {"this_property": ["Our DFT code, r²SCAN single point with Bader charges (12 atoms, 196 k-points): 42 s on 4 vCPUs (Intel Xeon)."]}}